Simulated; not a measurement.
{"series": "Thermal ALD from Ni(EtCp)2 and SiCl4 and then H2", "what_changes": "the film or its face", "about": "These values are gathered from the members' own records, and the series may have further members that aren't given here. A pair of members is compared in the methods that have both. The methods disagree on it if two put it in opposite orders, each by more than any stated margin, and it's otherwise too close to tell if one is within that margin. Signs are counted likewise. A percentage is null where the mean size is within the margin. Agreement between methods doesn't show that they're right.", "quantities": [{"quantity": "the lowest temperature at which the film grows, limited or not, in K", "methods_and_checks": ["Our own mean-field simulations of thermal ALD on one face of the film, every 25 °C from 50 to 650 °C, with rate constants from plane-wave DFT: rev-vdW-DF2's structures and vibrations, and each functional's single points. Doses are 10 Pa of the precursor for 2 s and 100 Pa of each co-reactant for 10 s. optB88-vdW is close kin to rev-vdW-DF2, and RPBE has no dispersion, which can give a molecule a false barrier to landing. The model has only the film's own surface and buries free carbon only where a quantity says so, so it can miss the decomposition that ends a real window. It assumes that by-products never return, so that an uphill cycle can run, that a dose of Si or B limits itself, and that just one layer of a compound film can react in a cycle, and mixes freely. It also assumes that H and a co-reactant's own species don't crowd the precursor's, though in DFT's layers they do. Many windows rest on that, so a note gives rev-vdW-DF2's value with shared crowding where it differs. Each cycle has its own list of steps, whose choice can change a carbon-bearing precursor's growth hundreds of times, and decide whether there is any. A full layer can jam, since a step's products need their whole size in it, which can give a false lack of growth. Growth can be very sensitive to those sizes: making one residue 7% smaller cut one cycle's a hundredfold, and giving fragments that differ only in H their own sizes, in place of one, moved some onsets by over 200 K, in several functionals alike. Growth counts as the film's where it's near its composition, the precursor doesn't go on depositing with its residues, and no one foreign solid stays favoured, with over one atom a nm² of its foreign elements on the face, through all the doses (in unlimited growth, the precursor's) of the last cycle, or of most of the last ones where they swing. One usually is after some dose, so a real film may be impure. Growth doesn't count as self-limited where a longer dose of the precursor, or of a co-reactant with Al or Zn, was found to raise the deposit steeply, to several layers. All four functionals put every checked deposition from a halide, a carbonyl or RuO4 too far uphill, by about half of its enthalpy's mean size, so a lack of growth, or etching, may be false even where they agree. This model missed our pass mark against published processes (70% of each outcome right, and temperatures within 50 K, better than guessing their median and 75% in order). So did an earlier version, whose cases guided its changes. It ran at its own doses, on flat faces, and is fitted to no case, but wasn't built blind to any. Growth counted, self-limited or not, at any temperature that the paper tried, unless one foreign solid stayed favoured. The figures are rev-vdW-DF2's. Its new cases are too few for a pass. Of 6 processes that grew the metal, it grew it in 3, but all of those are just old cases with one more dose. In 6 that grew an oxide or a nitride, it grew no metal, but nothing else either. For 7 precursors, its temperatures of decomposition were a mean 219 K from the published ones (42% of the absolute temperature; +162 K with its sign), or 120 K (23%; +40 K) if their carbon can become graphite, against 85 K for guessing their median. Many of the published ones are only upper bounds, and one is disputed. On the old cases, which are no test of the changes, it grew the metal in 19 of the 24 that did (RPBE in 4, and rev-vdW-DF2 in 2 if every adsorbate crowds every other), and wrongly in 3 of the 11 that didn't. It was off by 78 K (16%; +58 K) in 18 lowest reported temperatures of growth, against 47 K for guessing, and by 267 K (50%; +255 K) in 8 of decomposition, or 126 K (24%; +37 K) with graphite, against 86 K. Temperatures outside 50 to 650 °C count as those ends, and without graphite 9 of the 15 precursors didn't decompose below 650 °C. Most of the processes that grew the metal burn the ligands of Ru, Rh or Ir, and none confirms the model's growth from a chloride, or of a silicide or an aluminide. The model also missed our pass mark on published processes for Co, Cu, Ni, Pt, W and four nitrides, with no silicide or aluminide among them. They were listed beforehand, but the model was then changed after runs on closely related cycles, and a few weren't calculated. In rev-vdW-DF2 it grew the metal in 13 of 15 that did (7 if every adsorbate crowds every other, and 4 in RPBE), though two of those were only a Cu precursor's own decomposition. The count stayed at 13 until more of nitrogen's steps were added, which made it 14, but that came after these results had been seen, so the gain is no test. It grew the metal in just 2 of 12 more that had been set aside as poorer tests. It grew a conducting nitride in 2 of 10 that did, and only from 450 °C. Of 28 that gave an oxide, another nitride or nothing, it wrongly grew the conductor in 11 (4 with that crowding), and nothing in 14. With O₂ or O₃ as the only co-reactant, all 12 processes of Co, Cu, Ni and W really gave oxides, but it gave the metal in 7. It was off by a mean 122 K (23% of the absolute temperature; +89 K with its sign) in 11 lowest reported temperatures of growth, most of all on the nitrides, against 79 K for guessing their median. In 11 temperatures of decomposition, many only bounds and none on Cu or Ni, it was off by 264 K (51%; +264 K), or 135 K (26%; +84 K) with graphite, against 66 K. Those figures count as 650 °C the 2 that didn't grow below that, and the 7 that didn't decompose (1 with graphite)."], "members": [{"member": "NiSi(010)", "note": "None up to 923 K in rev-vdW-DF2, optB88-vdW and RPBE. In rev-vdW-DF2 and optB88-vdW it may lie at a temperature above 673 K whose equations couldn't be integrated. The cycles already deposit from 673 K in rev-vdW-DF2 (solid C), 723 K in r²SCAN+rVV10 (solid SiC) and 598 K in optB88-vdW (solid C), and only the favouring of that solid keeps this from counting. How much of it would form wasn't calculated. At 550 to 600 °C in r²SCAN+rVV10 the deposit's ratio of Si to Ni is over an eighth off 1, so some or all of it is another silicide or the metal, though it counts as NiSi. Any metal from the precursor by itself grows at this compound face's rates, though it would soon cover the face, so such growth may be false. The precursor's carbon has no sink in the model's main runs, so any that stays shuts the face, and limits the growth by assumption. A lack of deposition by the precursor alone, or a window's upper end, is therefore no sign that it's stable. In the other limit, if its carbon can also become graphite with no barrier, which may be too easy, the precursor alone first goes on depositing at 400 °C in rev-vdW-DF2. Only bare C atoms and chains become graphite, so any other fragments can jam the face, and delay that by over 100 K. Growth counts as self-limited at 325 to 400 °C in optB88-vdW, though it's unlimited at a lower temperature. Only thresholds tell the two apart, so it may still rise in step with the dose. ", "r²SCAN+rVV10": 823.0}, {"member": "NiSi(111)", "note": "None up to 923 K in rev-vdW-DF2, r²SCAN+rVV10, optB88-vdW and RPBE. Any metal from the precursor by itself grows at this compound face's rates, though it would soon cover the face, so such growth may be false. The precursor's carbon has no sink in the model's main runs, so any that stays shuts the face, and limits the growth by assumption. A lack of deposition by the precursor alone, or a window's upper end, is therefore no sign that it's stable. In the other limit, if its carbon can also become graphite with no barrier, which may be too easy, the precursor alone first goes on depositing at 325 °C in rev-vdW-DF2. Only bare C atoms and chains become graphite, so any other fragments can jam the face, and delay that by over 100 K."}, {"member": "NiSi₂(111)", "note": "None up to 923 K in rev-vdW-DF2, r²SCAN+rVV10, optB88-vdW and RPBE. Any metal from the precursor by itself grows at this compound face's rates, though it would soon cover the face, so such growth may be false. The precursor's carbon has no sink in the model's main runs, so any that stays shuts the face, and limits the growth by assumption. A lack of deposition by the precursor alone, or a window's upper end, is therefore no sign that it's stable. In the other limit, if its carbon can also become graphite with no barrier, which may be too easy, the precursor alone first goes on depositing at 150 °C in rev-vdW-DF2. Only bare C atoms and chains become graphite, so any other fragments can jam the face, and delay that by over 100 K. Growth counts as self-limited at 500 to 625 °C in r²SCAN+rVV10, though it's unlimited at a lower temperature. Only thresholds tell the two apart, so it may still rise in step with the dose. At 100 °C in optB88-vdW, where no growth is given, Ni starts to deposit within 200 more cycles, though perhaps not as the pure film. A functional was run so long at one temperature at most, so growth may start late at others too. Near or below the simulated amounts of Ni*, DFT's layers rebuild the face or react, so their saturation is unsure, and a real face may go on reacting."}, {"member": "δ-Ni₂Si(100)", "note": "None up to 923 K in RPBE. With shared crowding, none. At 125 °C rev-vdW-DF2 favours solid C after Ni(EtCp)2, by 1.14 eV an atom; and C after SiCl4, by 1.38 eV an atom. The model keeps such atoms on top, for another dose to remove, so a real film may be less pure, or that solid. Any metal from the precursor by itself grows at this compound face's rates, though it would soon cover the face, so such growth may be false. At 600 to 650 °C in rev-vdW-DF2 the deposit rises in step with the precursor's dose, though the precursor alone deposits almost nothing. That run has only the shared steps, and may crowd the precursor's own O, N or Si differently, so either result may be false. The precursor's carbon has no sink in the model's main runs, so any that stays shuts the face, and limits the growth by assumption. A lack of deposition by the precursor alone, or a window's upper end, is therefore no sign that it's stable. In the other limit, if its carbon can also become graphite with no barrier, which may be too easy, the precursor alone first goes on depositing at 225 °C in rev-vdW-DF2. Only bare C atoms and chains become graphite, so any other fragments can jam the face, and delay that by over 100 K. In rev-vdW-DF2 at 350 °C a dose converts or removes nearly all of the main solid in the one layer within reach, so with a deeper reach it might go on.", "rev-vdW-DF2": 373.0, "r²SCAN+rVV10": 673.0, "optB88-vdW": 423.0}]}, {"quantity": "the lowest temperature at which the precursor by itself goes on depositing its metal, or a carbide, nitride, oxide or phosphide of it, in K", "methods_and_checks": ["Our own mean-field simulations of thermal ALD on one face of the film, every 25 °C from 50 to 650 °C, with rate constants from plane-wave DFT: rev-vdW-DF2's structures and vibrations, and each functional's single points. Doses are 10 Pa of the precursor for 2 s and 100 Pa of each co-reactant for 10 s. optB88-vdW is close kin to rev-vdW-DF2, and RPBE has no dispersion, which can give a molecule a false barrier to landing. The model has only the film's own surface and buries free carbon only where a quantity says so, so it can miss the decomposition that ends a real window. It assumes that by-products never return, so that an uphill cycle can run, that a dose of Si or B limits itself, and that just one layer of a compound film can react in a cycle, and mixes freely. It also assumes that H and a co-reactant's own species don't crowd the precursor's, though in DFT's layers they do. Many windows rest on that, so a note gives rev-vdW-DF2's value with shared crowding where it differs. Each cycle has its own list of steps, whose choice can change a carbon-bearing precursor's growth hundreds of times, and decide whether there is any. A full layer can jam, since a step's products need their whole size in it, which can give a false lack of growth. Growth can be very sensitive to those sizes: making one residue 7% smaller cut one cycle's a hundredfold, and giving fragments that differ only in H their own sizes, in place of one, moved some onsets by over 200 K, in several functionals alike. Growth counts as the film's where it's near its composition, the precursor doesn't go on depositing with its residues, and no one foreign solid stays favoured, with over one atom a nm² of its foreign elements on the face, through all the doses (in unlimited growth, the precursor's) of the last cycle, or of most of the last ones where they swing. One usually is after some dose, so a real film may be impure. Growth doesn't count as self-limited where a longer dose of the precursor, or of a co-reactant with Al or Zn, was found to raise the deposit steeply, to several layers. All four functionals put every checked deposition from a halide, a carbonyl or RuO4 too far uphill, by about half of its enthalpy's mean size, so a lack of growth, or etching, may be false even where they agree. This model missed our pass mark against published processes (70% of each outcome right, and temperatures within 50 K, better than guessing their median and 75% in order). So did an earlier version, whose cases guided its changes. It ran at its own doses, on flat faces, and is fitted to no case, but wasn't built blind to any. Growth counted, self-limited or not, at any temperature that the paper tried, unless one foreign solid stayed favoured. The figures are rev-vdW-DF2's. Its new cases are too few for a pass. Of 6 processes that grew the metal, it grew it in 3, but all of those are just old cases with one more dose. In 6 that grew an oxide or a nitride, it grew no metal, but nothing else either. For 7 precursors, its temperatures of decomposition were a mean 219 K from the published ones (42% of the absolute temperature; +162 K with its sign), or 120 K (23%; +40 K) if their carbon can become graphite, against 85 K for guessing their median. Many of the published ones are only upper bounds, and one is disputed. On the old cases, which are no test of the changes, it grew the metal in 19 of the 24 that did (RPBE in 4, and rev-vdW-DF2 in 2 if every adsorbate crowds every other), and wrongly in 3 of the 11 that didn't. It was off by 78 K (16%; +58 K) in 18 lowest reported temperatures of growth, against 47 K for guessing, and by 267 K (50%; +255 K) in 8 of decomposition, or 126 K (24%; +37 K) with graphite, against 86 K. Temperatures outside 50 to 650 °C count as those ends, and without graphite 9 of the 15 precursors didn't decompose below 650 °C. Most of the processes that grew the metal burn the ligands of Ru, Rh or Ir, and none confirms the model's growth from a chloride, or of a silicide or an aluminide. The model also missed our pass mark on published processes for Co, Cu, Ni, Pt, W and four nitrides, with no silicide or aluminide among them. They were listed beforehand, but the model was then changed after runs on closely related cycles, and a few weren't calculated. In rev-vdW-DF2 it grew the metal in 13 of 15 that did (7 if every adsorbate crowds every other, and 4 in RPBE), though two of those were only a Cu precursor's own decomposition. The count stayed at 13 until more of nitrogen's steps were added, which made it 14, but that came after these results had been seen, so the gain is no test. It grew the metal in just 2 of 12 more that had been set aside as poorer tests. It grew a conducting nitride in 2 of 10 that did, and only from 450 °C. Of 28 that gave an oxide, another nitride or nothing, it wrongly grew the conductor in 11 (4 with that crowding), and nothing in 14. With O₂ or O₃ as the only co-reactant, all 12 processes of Co, Cu, Ni and W really gave oxides, but it gave the metal in 7. It was off by a mean 122 K (23% of the absolute temperature; +89 K with its sign) in 11 lowest reported temperatures of growth, most of all on the nitrides, against 79 K for guessing their median. In 11 temperatures of decomposition, many only bounds and none on Cu or Ni, it was off by 264 K (51%; +264 K), or 135 K (26%; +84 K) with graphite, against 66 K. Those figures count as 650 °C the 2 that didn't grow below that, and the 7 that didn't decompose (1 with graphite)."], "members": [{"member": "NiSi(010)", "note": "No temperature can be given in r²SCAN+rVV10 and RPBE. With shared crowding, 448 K. Any metal from the precursor by itself grows at this compound face's rates, though it would soon cover the face, so such growth may be false. The precursor's carbon has no sink in the model's main runs, so any that stays shuts the face, and limits the growth by assumption. A lack of deposition by the precursor alone, or a window's upper end, is therefore no sign that it's stable. In the other limit, if its carbon can also become graphite with no barrier, which may be too easy, the precursor alone first goes on depositing at 400 °C in rev-vdW-DF2. Only bare C atoms and chains become graphite, so any other fragments can jam the face, and delay that by over 100 K.", "rev-vdW-DF2": 723.0, "optB88-vdW": 473.0}, {"member": "NiSi(111)", "note": "No temperature can be given in RPBE. With shared crowding, none. Any metal from the precursor by itself grows at this compound face's rates, though it would soon cover the face, so such growth may be false. The precursor's carbon has no sink in the model's main runs, so any that stays shuts the face, and limits the growth by assumption. A lack of deposition by the precursor alone, or a window's upper end, is therefore no sign that it's stable. In the other limit, if its carbon can also become graphite with no barrier, which may be too easy, the precursor alone first goes on depositing at 325 °C in rev-vdW-DF2. Only bare C atoms and chains become graphite, so any other fragments can jam the face, and delay that by over 100 K.", "rev-vdW-DF2": 598.0, "r²SCAN+rVV10": 698.0, "optB88-vdW": 573.0}, {"member": "NiSi₂(111)", "note": "No temperature can be given in RPBE. With shared crowding, none. Any metal from the precursor by itself grows at this compound face's rates, though it would soon cover the face, so such growth may be false. The precursor's carbon has no sink in the model's main runs, so any that stays shuts the face, and limits the growth by assumption. A lack of deposition by the precursor alone, or a window's upper end, is therefore no sign that it's stable. In the other limit, if its carbon can also become graphite with no barrier, which may be too easy, the precursor alone first goes on depositing at 150 °C in rev-vdW-DF2. Only bare C atoms and chains become graphite, so any other fragments can jam the face, and delay that by over 100 K. Near or below the simulated amounts of Ni*, DFT's layers rebuild the face or react, so their saturation is unsure, and a real face may go on reacting.", "rev-vdW-DF2": 423.0, "r²SCAN+rVV10": 548.0, "optB88-vdW": 398.0}, {"member": "δ-Ni₂Si(100)", "note": "No temperature can be given in r²SCAN+rVV10 and RPBE. Any metal from the precursor by itself grows at this compound face's rates, though it would soon cover the face, so such growth may be false. At 600 to 650 °C in rev-vdW-DF2 the deposit rises in step with the precursor's dose, though the precursor alone deposits almost nothing. That run has only the shared steps, and may crowd the precursor's own O, N or Si differently, so either result may be false. The precursor's carbon has no sink in the model's main runs, so any that stays shuts the face, and limits the growth by assumption. A lack of deposition by the precursor alone, or a window's upper end, is therefore no sign that it's stable. In the other limit, if its carbon can also become graphite with no barrier, which may be too easy, the precursor alone first goes on depositing at 225 °C in rev-vdW-DF2. Only bare C atoms and chains become graphite, so any other fragments can jam the face, and delay that by over 100 K.", "rev-vdW-DF2": 498.0, "optB88-vdW": 498.0}], "agreement": {"margin": 25.0, "all methods": {"on_each_member's_sign": {"agree": 4, "disagree": 0}, "on_each_pair's_order": {"agree": 4, "disagree": 1, "too_close_to_tell": 1}}, "optB88-vdW against rev-vdW-DF2": {"on_each_member's_sign": {"agree": 4, "disagree": 0}, "on_each_pair's_order": {"agree": 4, "disagree": 1, "too_close_to_tell": 1}, "mean_absolute_difference_as_percent_of_the_mean_size": 13.4}, "r²SCAN+rVV10 against rev-vdW-DF2": {"on_each_member's_sign": {"agree": 2, "disagree": 0}, "on_each_pair's_order": {"agree": 1, "disagree": 0}, "mean_difference": 112.0, "mean_absolute_difference_as_percent_of_the_mean_size": 22.0, "mean_absolute_difference_in_changes_between_members_as_percent_of_their_mean_size": 14.3}}}, {"quantity": "the lowest temperature at which one dose of the precursor by itself leaves a C atom a nm² in broken ligands, in K", "methods_and_checks": ["Our own mean-field simulations of thermal ALD on one face of the film, every 25 °C from 50 to 650 °C, with rate constants from plane-wave DFT: rev-vdW-DF2's structures and vibrations, and each functional's single points. Doses are 10 Pa of the precursor for 2 s and 100 Pa of each co-reactant for 10 s. optB88-vdW is close kin to rev-vdW-DF2, and RPBE has no dispersion, which can give a molecule a false barrier to landing. The model has only the film's own surface and buries free carbon only where a quantity says so, so it can miss the decomposition that ends a real window. It assumes that by-products never return, so that an uphill cycle can run, that a dose of Si or B limits itself, and that just one layer of a compound film can react in a cycle, and mixes freely. It also assumes that H and a co-reactant's own species don't crowd the precursor's, though in DFT's layers they do. Many windows rest on that, so a note gives rev-vdW-DF2's value with shared crowding where it differs. Each cycle has its own list of steps, whose choice can change a carbon-bearing precursor's growth hundreds of times, and decide whether there is any. A full layer can jam, since a step's products need their whole size in it, which can give a false lack of growth. Growth can be very sensitive to those sizes: making one residue 7% smaller cut one cycle's a hundredfold, and giving fragments that differ only in H their own sizes, in place of one, moved some onsets by over 200 K, in several functionals alike. Growth counts as the film's where it's near its composition, the precursor doesn't go on depositing with its residues, and no one foreign solid stays favoured, with over one atom a nm² of its foreign elements on the face, through all the doses (in unlimited growth, the precursor's) of the last cycle, or of most of the last ones where they swing. One usually is after some dose, so a real film may be impure. Growth doesn't count as self-limited where a longer dose of the precursor, or of a co-reactant with Al or Zn, was found to raise the deposit steeply, to several layers. All four functionals put every checked deposition from a halide, a carbonyl or RuO4 too far uphill, by about half of its enthalpy's mean size, so a lack of growth, or etching, may be false even where they agree. This model missed our pass mark against published processes (70% of each outcome right, and temperatures within 50 K, better than guessing their median and 75% in order). So did an earlier version, whose cases guided its changes. It ran at its own doses, on flat faces, and is fitted to no case, but wasn't built blind to any. Growth counted, self-limited or not, at any temperature that the paper tried, unless one foreign solid stayed favoured. The figures are rev-vdW-DF2's. Its new cases are too few for a pass. Of 6 processes that grew the metal, it grew it in 3, but all of those are just old cases with one more dose. In 6 that grew an oxide or a nitride, it grew no metal, but nothing else either. For 7 precursors, its temperatures of decomposition were a mean 219 K from the published ones (42% of the absolute temperature; +162 K with its sign), or 120 K (23%; +40 K) if their carbon can become graphite, against 85 K for guessing their median. Many of the published ones are only upper bounds, and one is disputed. On the old cases, which are no test of the changes, it grew the metal in 19 of the 24 that did (RPBE in 4, and rev-vdW-DF2 in 2 if every adsorbate crowds every other), and wrongly in 3 of the 11 that didn't. It was off by 78 K (16%; +58 K) in 18 lowest reported temperatures of growth, against 47 K for guessing, and by 267 K (50%; +255 K) in 8 of decomposition, or 126 K (24%; +37 K) with graphite, against 86 K. Temperatures outside 50 to 650 °C count as those ends, and without graphite 9 of the 15 precursors didn't decompose below 650 °C. Most of the processes that grew the metal burn the ligands of Ru, Rh or Ir, and none confirms the model's growth from a chloride, or of a silicide or an aluminide. The model also missed our pass mark on published processes for Co, Cu, Ni, Pt, W and four nitrides, with no silicide or aluminide among them. They were listed beforehand, but the model was then changed after runs on closely related cycles, and a few weren't calculated. In rev-vdW-DF2 it grew the metal in 13 of 15 that did (7 if every adsorbate crowds every other, and 4 in RPBE), though two of those were only a Cu precursor's own decomposition. The count stayed at 13 until more of nitrogen's steps were added, which made it 14, but that came after these results had been seen, so the gain is no test. It grew the metal in just 2 of 12 more that had been set aside as poorer tests. It grew a conducting nitride in 2 of 10 that did, and only from 450 °C. Of 28 that gave an oxide, another nitride or nothing, it wrongly grew the conductor in 11 (4 with that crowding), and nothing in 14. With O₂ or O₃ as the only co-reactant, all 12 processes of Co, Cu, Ni and W really gave oxides, but it gave the metal in 7. It was off by a mean 122 K (23% of the absolute temperature; +89 K with its sign) in 11 lowest reported temperatures of growth, most of all on the nitrides, against 79 K for guessing their median. In 11 temperatures of decomposition, many only bounds and none on Cu or Ni, it was off by 264 K (51%; +264 K), or 135 K (26%; +84 K) with graphite, against 66 K. Those figures count as 650 °C the 2 that didn't grow below that, and the 7 that didn't decompose (1 with graphite)."], "members": [{"member": "NiSi(010)", "note": "None up to 923 K in RPBE. Perhaps lower in rev-vdW-DF2, r²SCAN+rVV10 and optB88-vdW. Any metal from the precursor by itself grows at this compound face's rates, though it would soon cover the face, so such growth may be false. The precursor's carbon has no sink in the model's main runs, so any that stays shuts the face, and limits the growth by assumption. A lack of deposition by the precursor alone, or a window's upper end, is therefore no sign that it's stable. In the other limit, if its carbon can also become graphite with no barrier, which may be too easy, the precursor alone first goes on depositing at 400 °C in rev-vdW-DF2. Only bare C atoms and chains become graphite, so any other fragments can jam the face, and delay that by over 100 K.", "rev-vdW-DF2": 323.0, "r²SCAN+rVV10": 323.0, "optB88-vdW": 323.0}, {"member": "NiSi(111)", "note": "None up to 923 K in RPBE. Perhaps lower in rev-vdW-DF2, r²SCAN+rVV10 and optB88-vdW. Any metal from the precursor by itself grows at this compound face's rates, though it would soon cover the face, so such growth may be false. The precursor's carbon has no sink in the model's main runs, so any that stays shuts the face, and limits the growth by assumption. A lack of deposition by the precursor alone, or a window's upper end, is therefore no sign that it's stable. In the other limit, if its carbon can also become graphite with no barrier, which may be too easy, the precursor alone first goes on depositing at 325 °C in rev-vdW-DF2. Only bare C atoms and chains become graphite, so any other fragments can jam the face, and delay that by over 100 K.", "rev-vdW-DF2": 323.0, "r²SCAN+rVV10": 323.0, "optB88-vdW": 323.0}, {"member": "NiSi₂(111)", "note": "None up to 923 K in RPBE. Perhaps lower in rev-vdW-DF2, r²SCAN+rVV10 and optB88-vdW. Any metal from the precursor by itself grows at this compound face's rates, though it would soon cover the face, so such growth may be false. The precursor's carbon has no sink in the model's main runs, so any that stays shuts the face, and limits the growth by assumption. A lack of deposition by the precursor alone, or a window's upper end, is therefore no sign that it's stable. In the other limit, if its carbon can also become graphite with no barrier, which may be too easy, the precursor alone first goes on depositing at 150 °C in rev-vdW-DF2. Only bare C atoms and chains become graphite, so any other fragments can jam the face, and delay that by over 100 K. Near or below the simulated amounts of Ni*, DFT's layers rebuild the face or react, so their saturation is unsure, and a real face may go on reacting.", "rev-vdW-DF2": 323.0, "r²SCAN+rVV10": 323.0, "optB88-vdW": 323.0}, {"member": "δ-Ni₂Si(100)", "note": "None up to 923 K in RPBE. Perhaps lower in rev-vdW-DF2, r²SCAN+rVV10 and optB88-vdW. Any metal from the precursor by itself grows at this compound face's rates, though it would soon cover the face, so such growth may be false. At 600 to 650 °C in rev-vdW-DF2 the deposit rises in step with the precursor's dose, though the precursor alone deposits almost nothing. That run has only the shared steps, and may crowd the precursor's own O, N or Si differently, so either result may be false. The precursor's carbon has no sink in the model's main runs, so any that stays shuts the face, and limits the growth by assumption. A lack of deposition by the precursor alone, or a window's upper end, is therefore no sign that it's stable. In the other limit, if its carbon can also become graphite with no barrier, which may be too easy, the precursor alone first goes on depositing at 225 °C in rev-vdW-DF2. Only bare C atoms and chains become graphite, so any other fragments can jam the face, and delay that by over 100 K.", "rev-vdW-DF2": 323.0, "r²SCAN+rVV10": 323.0, "optB88-vdW": 323.0}], "agreement": {"margin": 25.0, "all methods": {"on_each_member's_sign": {"agree": 4, "disagree": 0}, "on_each_pair's_order": {"agree": 0, "disagree": 0, "too_close_to_tell": 6}}, "r²SCAN+rVV10 against rev-vdW-DF2": {"on_each_member's_sign": {"agree": 4, "disagree": 0}, "on_each_pair's_order": {"agree": 0, "disagree": 0, "too_close_to_tell": 6}, "mean_difference": 0.0, "mean_absolute_difference_as_percent_of_the_mean_size": 0.0, "mean_absolute_difference_in_changes_between_members_as_percent_of_their_mean_size": null}, "optB88-vdW against rev-vdW-DF2": {"on_each_member's_sign": {"agree": 4, "disagree": 0}, "on_each_pair's_order": {"agree": 0, "disagree": 0, "too_close_to_tell": 6}, "mean_difference": 0.0, "mean_absolute_difference_as_percent_of_the_mean_size": 0.0, "mean_absolute_difference_in_changes_between_members_as_percent_of_their_mean_size": null}}}, {"quantity": "the lowest temperature at which the precursor by itself goes on depositing if its carbon can also become graphite with no barrier, in K", "methods_and_checks": ["Our own mean-field simulations of thermal ALD on one face of the film, every 25 °C from 50 to 650 °C, with rate constants from plane-wave DFT: rev-vdW-DF2's structures and vibrations, and each functional's single points. Doses are 10 Pa of the precursor for 2 s and 100 Pa of each co-reactant for 10 s. optB88-vdW is close kin to rev-vdW-DF2, and RPBE has no dispersion, which can give a molecule a false barrier to landing. The model has only the film's own surface and buries free carbon only where a quantity says so, so it can miss the decomposition that ends a real window. It assumes that by-products never return, so that an uphill cycle can run, that a dose of Si or B limits itself, and that just one layer of a compound film can react in a cycle, and mixes freely. It also assumes that H and a co-reactant's own species don't crowd the precursor's, though in DFT's layers they do. Many windows rest on that, so a note gives rev-vdW-DF2's value with shared crowding where it differs. Each cycle has its own list of steps, whose choice can change a carbon-bearing precursor's growth hundreds of times, and decide whether there is any. A full layer can jam, since a step's products need their whole size in it, which can give a false lack of growth. Growth can be very sensitive to those sizes: making one residue 7% smaller cut one cycle's a hundredfold, and giving fragments that differ only in H their own sizes, in place of one, moved some onsets by over 200 K, in several functionals alike. Growth counts as the film's where it's near its composition, the precursor doesn't go on depositing with its residues, and no one foreign solid stays favoured, with over one atom a nm² of its foreign elements on the face, through all the doses (in unlimited growth, the precursor's) of the last cycle, or of most of the last ones where they swing. One usually is after some dose, so a real film may be impure. Growth doesn't count as self-limited where a longer dose of the precursor, or of a co-reactant with Al or Zn, was found to raise the deposit steeply, to several layers. All four functionals put every checked deposition from a halide, a carbonyl or RuO4 too far uphill, by about half of its enthalpy's mean size, so a lack of growth, or etching, may be false even where they agree. This model missed our pass mark against published processes (70% of each outcome right, and temperatures within 50 K, better than guessing their median and 75% in order). So did an earlier version, whose cases guided its changes. It ran at its own doses, on flat faces, and is fitted to no case, but wasn't built blind to any. Growth counted, self-limited or not, at any temperature that the paper tried, unless one foreign solid stayed favoured. The figures are rev-vdW-DF2's. Its new cases are too few for a pass. Of 6 processes that grew the metal, it grew it in 3, but all of those are just old cases with one more dose. In 6 that grew an oxide or a nitride, it grew no metal, but nothing else either. For 7 precursors, its temperatures of decomposition were a mean 219 K from the published ones (42% of the absolute temperature; +162 K with its sign), or 120 K (23%; +40 K) if their carbon can become graphite, against 85 K for guessing their median. Many of the published ones are only upper bounds, and one is disputed. On the old cases, which are no test of the changes, it grew the metal in 19 of the 24 that did (RPBE in 4, and rev-vdW-DF2 in 2 if every adsorbate crowds every other), and wrongly in 3 of the 11 that didn't. It was off by 78 K (16%; +58 K) in 18 lowest reported temperatures of growth, against 47 K for guessing, and by 267 K (50%; +255 K) in 8 of decomposition, or 126 K (24%; +37 K) with graphite, against 86 K. Temperatures outside 50 to 650 °C count as those ends, and without graphite 9 of the 15 precursors didn't decompose below 650 °C. Most of the processes that grew the metal burn the ligands of Ru, Rh or Ir, and none confirms the model's growth from a chloride, or of a silicide or an aluminide. The model also missed our pass mark on published processes for Co, Cu, Ni, Pt, W and four nitrides, with no silicide or aluminide among them. They were listed beforehand, but the model was then changed after runs on closely related cycles, and a few weren't calculated. In rev-vdW-DF2 it grew the metal in 13 of 15 that did (7 if every adsorbate crowds every other, and 4 in RPBE), though two of those were only a Cu precursor's own decomposition. The count stayed at 13 until more of nitrogen's steps were added, which made it 14, but that came after these results had been seen, so the gain is no test. It grew the metal in just 2 of 12 more that had been set aside as poorer tests. It grew a conducting nitride in 2 of 10 that did, and only from 450 °C. Of 28 that gave an oxide, another nitride or nothing, it wrongly grew the conductor in 11 (4 with that crowding), and nothing in 14. With O₂ or O₃ as the only co-reactant, all 12 processes of Co, Cu, Ni and W really gave oxides, but it gave the metal in 7. It was off by a mean 122 K (23% of the absolute temperature; +89 K with its sign) in 11 lowest reported temperatures of growth, most of all on the nitrides, against 79 K for guessing their median. In 11 temperatures of decomposition, many only bounds and none on Cu or Ni, it was off by 264 K (51%; +264 K), or 135 K (26%; +84 K) with graphite, against 66 K. Those figures count as 650 °C the 2 that didn't grow below that, and the 7 that didn't decompose (1 with graphite)."], "members": [{"member": "NiSi(010)", "note": "No temperature can be given in RPBE. With shared crowding, 448 K. Any metal from the precursor by itself grows at this compound face's rates, though it would soon cover the face, so such growth may be false. The precursor's carbon has no sink in the model's main runs, so any that stays shuts the face, and limits the growth by assumption. A lack of deposition by the precursor alone, or a window's upper end, is therefore no sign that it's stable. In the other limit, if its carbon can also become graphite with no barrier, which may be too easy, the precursor alone first goes on depositing at 400 °C in rev-vdW-DF2. Only bare C atoms and chains become graphite, so any other fragments can jam the face, and delay that by over 100 K.", "rev-vdW-DF2": 673.0, "r²SCAN+rVV10": 723.0, "optB88-vdW": 473.0}, {"member": "NiSi(111)", "note": "No temperature can be given in RPBE. With shared crowding, none. Any metal from the precursor by itself grows at this compound face's rates, though it would soon cover the face, so such growth may be false. The precursor's carbon has no sink in the model's main runs, so any that stays shuts the face, and limits the growth by assumption. A lack of deposition by the precursor alone, or a window's upper end, is therefore no sign that it's stable. In the other limit, if its carbon can also become graphite with no barrier, which may be too easy, the precursor alone first goes on depositing at 325 °C in rev-vdW-DF2. Only bare C atoms and chains become graphite, so any other fragments can jam the face, and delay that by over 100 K.", "rev-vdW-DF2": 598.0, "r²SCAN+rVV10": 698.0, "optB88-vdW": 573.0}, {"member": "NiSi₂(111)", "note": "No temperature can be given in RPBE. With shared crowding, none. Any metal from the precursor by itself grows at this compound face's rates, though it would soon cover the face, so such growth may be false. The precursor's carbon has no sink in the model's main runs, so any that stays shuts the face, and limits the growth by assumption. A lack of deposition by the precursor alone, or a window's upper end, is therefore no sign that it's stable. In the other limit, if its carbon can also become graphite with no barrier, which may be too easy, the precursor alone first goes on depositing at 150 °C in rev-vdW-DF2. Only bare C atoms and chains become graphite, so any other fragments can jam the face, and delay that by over 100 K. Near or below the simulated amounts of Ni*, DFT's layers rebuild the face or react, so their saturation is unsure, and a real face may go on reacting.", "rev-vdW-DF2": 423.0, "r²SCAN+rVV10": 548.0, "optB88-vdW": 398.0}, {"member": "δ-Ni₂Si(100)", "note": "No temperature can be given in RPBE. Any metal from the precursor by itself grows at this compound face's rates, though it would soon cover the face, so such growth may be false. At 600 to 650 °C in rev-vdW-DF2 the deposit rises in step with the precursor's dose, though the precursor alone deposits almost nothing. That run has only the shared steps, and may crowd the precursor's own O, N or Si differently, so either result may be false. The precursor's carbon has no sink in the model's main runs, so any that stays shuts the face, and limits the growth by assumption. A lack of deposition by the precursor alone, or a window's upper end, is therefore no sign that it's stable. In the other limit, if its carbon can also become graphite with no barrier, which may be too easy, the precursor alone first goes on depositing at 225 °C in rev-vdW-DF2. Only bare C atoms and chains become graphite, so any other fragments can jam the face, and delay that by over 100 K.", "rev-vdW-DF2": 498.0, "r²SCAN+rVV10": 748.0, "optB88-vdW": 498.0}], "agreement": {"margin": 25.0, "all methods": {"on_each_member's_sign": {"agree": 4, "disagree": 0}, "on_each_pair's_order": {"agree": 3, "disagree": 2, "too_close_to_tell": 1}}, "r²SCAN+rVV10 against rev-vdW-DF2": {"on_each_member's_sign": {"agree": 4, "disagree": 0}, "on_each_pair's_order": {"agree": 3, "disagree": 1, "too_close_to_tell": 2}, "mean_difference": 131.0, "mean_absolute_difference_as_percent_of_the_mean_size": 24.0, "mean_absolute_difference_in_changes_between_members_as_percent_of_their_mean_size": 73.5}, "optB88-vdW against rev-vdW-DF2": {"on_each_member's_sign": {"agree": 4, "disagree": 0}, "on_each_pair's_order": {"agree": 4, "disagree": 1, "too_close_to_tell": 1}, "mean_difference": -62.5, "mean_absolute_difference_as_percent_of_the_mean_size": 11.4, "mean_absolute_difference_in_changes_between_members_as_percent_of_their_mean_size": 70.6}}}, {"quantity": "the width of the film's window of self-limited growth up to 400 °C, in K (25 for each temperature in it)", "methods_and_checks": ["Our own mean-field simulations of thermal ALD on one face of the film, every 25 °C from 50 to 650 °C, with rate constants from plane-wave DFT: rev-vdW-DF2's structures and vibrations, and each functional's single points. Doses are 10 Pa of the precursor for 2 s and 100 Pa of each co-reactant for 10 s. optB88-vdW is close kin to rev-vdW-DF2, and RPBE has no dispersion, which can give a molecule a false barrier to landing. The model has only the film's own surface and buries free carbon only where a quantity says so, so it can miss the decomposition that ends a real window. It assumes that by-products never return, so that an uphill cycle can run, that a dose of Si or B limits itself, and that just one layer of a compound film can react in a cycle, and mixes freely. It also assumes that H and a co-reactant's own species don't crowd the precursor's, though in DFT's layers they do. Many windows rest on that, so a note gives rev-vdW-DF2's value with shared crowding where it differs. Each cycle has its own list of steps, whose choice can change a carbon-bearing precursor's growth hundreds of times, and decide whether there is any. A full layer can jam, since a step's products need their whole size in it, which can give a false lack of growth. Growth can be very sensitive to those sizes: making one residue 7% smaller cut one cycle's a hundredfold, and giving fragments that differ only in H their own sizes, in place of one, moved some onsets by over 200 K, in several functionals alike. Growth counts as the film's where it's near its composition, the precursor doesn't go on depositing with its residues, and no one foreign solid stays favoured, with over one atom a nm² of its foreign elements on the face, through all the doses (in unlimited growth, the precursor's) of the last cycle, or of most of the last ones where they swing. One usually is after some dose, so a real film may be impure. Growth doesn't count as self-limited where a longer dose of the precursor, or of a co-reactant with Al or Zn, was found to raise the deposit steeply, to several layers. All four functionals put every checked deposition from a halide, a carbonyl or RuO4 too far uphill, by about half of its enthalpy's mean size, so a lack of growth, or etching, may be false even where they agree. This model missed our pass mark against published processes (70% of each outcome right, and temperatures within 50 K, better than guessing their median and 75% in order). So did an earlier version, whose cases guided its changes. It ran at its own doses, on flat faces, and is fitted to no case, but wasn't built blind to any. Growth counted, self-limited or not, at any temperature that the paper tried, unless one foreign solid stayed favoured. The figures are rev-vdW-DF2's. Its new cases are too few for a pass. Of 6 processes that grew the metal, it grew it in 3, but all of those are just old cases with one more dose. In 6 that grew an oxide or a nitride, it grew no metal, but nothing else either. For 7 precursors, its temperatures of decomposition were a mean 219 K from the published ones (42% of the absolute temperature; +162 K with its sign), or 120 K (23%; +40 K) if their carbon can become graphite, against 85 K for guessing their median. Many of the published ones are only upper bounds, and one is disputed. On the old cases, which are no test of the changes, it grew the metal in 19 of the 24 that did (RPBE in 4, and rev-vdW-DF2 in 2 if every adsorbate crowds every other), and wrongly in 3 of the 11 that didn't. It was off by 78 K (16%; +58 K) in 18 lowest reported temperatures of growth, against 47 K for guessing, and by 267 K (50%; +255 K) in 8 of decomposition, or 126 K (24%; +37 K) with graphite, against 86 K. Temperatures outside 50 to 650 °C count as those ends, and without graphite 9 of the 15 precursors didn't decompose below 650 °C. Most of the processes that grew the metal burn the ligands of Ru, Rh or Ir, and none confirms the model's growth from a chloride, or of a silicide or an aluminide. The model also missed our pass mark on published processes for Co, Cu, Ni, Pt, W and four nitrides, with no silicide or aluminide among them. They were listed beforehand, but the model was then changed after runs on closely related cycles, and a few weren't calculated. In rev-vdW-DF2 it grew the metal in 13 of 15 that did (7 if every adsorbate crowds every other, and 4 in RPBE), though two of those were only a Cu precursor's own decomposition. The count stayed at 13 until more of nitrogen's steps were added, which made it 14, but that came after these results had been seen, so the gain is no test. It grew the metal in just 2 of 12 more that had been set aside as poorer tests. It grew a conducting nitride in 2 of 10 that did, and only from 450 °C. Of 28 that gave an oxide, another nitride or nothing, it wrongly grew the conductor in 11 (4 with that crowding), and nothing in 14. With O₂ or O₃ as the only co-reactant, all 12 processes of Co, Cu, Ni and W really gave oxides, but it gave the metal in 7. It was off by a mean 122 K (23% of the absolute temperature; +89 K with its sign) in 11 lowest reported temperatures of growth, most of all on the nitrides, against 79 K for guessing their median. In 11 temperatures of decomposition, many only bounds and none on Cu or Ni, it was off by 264 K (51%; +264 K), or 135 K (26%; +84 K) with graphite, against 66 K. Those figures count as 650 °C the 2 that didn't grow below that, and the 7 that didn't decompose (1 with graphite)."], "members": [{"member": "NiSi(010)", "note": "At 550 to 600 °C in r²SCAN+rVV10 the deposit's ratio of Si to Ni is over an eighth off 1, so some or all of it is another silicide or the metal, though it counts as NiSi. Any metal from the precursor by itself grows at this compound face's rates, though it would soon cover the face, so such growth may be false. The precursor's carbon has no sink in the model's main runs, so any that stays shuts the face, and limits the growth by assumption. A lack of deposition by the precursor alone, or a window's upper end, is therefore no sign that it's stable. In the other limit, if its carbon can also become graphite with no barrier, which may be too easy, the precursor alone first goes on depositing at 400 °C in rev-vdW-DF2. Only bare C atoms and chains become graphite, so any other fragments can jam the face, and delay that by over 100 K. Growth counts as self-limited at 325 to 400 °C in optB88-vdW, though it's unlimited at a lower temperature. Only thresholds tell the two apart, so it may still rise in step with the dose. ", "rev-vdW-DF2": 0.0, "r²SCAN+rVV10": 0.0, "optB88-vdW": 0.0, "RPBE": 0.0}, {"member": "NiSi(111)", "note": "Any metal from the precursor by itself grows at this compound face's rates, though it would soon cover the face, so such growth may be false. The precursor's carbon has no sink in the model's main runs, so any that stays shuts the face, and limits the growth by assumption. A lack of deposition by the precursor alone, or a window's upper end, is therefore no sign that it's stable. In the other limit, if its carbon can also become graphite with no barrier, which may be too easy, the precursor alone first goes on depositing at 325 °C in rev-vdW-DF2. Only bare C atoms and chains become graphite, so any other fragments can jam the face, and delay that by over 100 K.", "rev-vdW-DF2": 0.0, "r²SCAN+rVV10": 0.0, "optB88-vdW": 0.0, "RPBE": 0.0}, {"member": "NiSi₂(111)", "note": "Any metal from the precursor by itself grows at this compound face's rates, though it would soon cover the face, so such growth may be false. The precursor's carbon has no sink in the model's main runs, so any that stays shuts the face, and limits the growth by assumption. A lack of deposition by the precursor alone, or a window's upper end, is therefore no sign that it's stable. In the other limit, if its carbon can also become graphite with no barrier, which may be too easy, the precursor alone first goes on depositing at 150 °C in rev-vdW-DF2. Only bare C atoms and chains become graphite, so any other fragments can jam the face, and delay that by over 100 K. Growth counts as self-limited at 500 to 625 °C in r²SCAN+rVV10, though it's unlimited at a lower temperature. Only thresholds tell the two apart, so it may still rise in step with the dose. At 100 °C in optB88-vdW, where no growth is given, Ni starts to deposit within 200 more cycles, though perhaps not as the pure film. A functional was run so long at one temperature at most, so growth may start late at others too. Near or below the simulated amounts of Ni*, DFT's layers rebuild the face or react, so their saturation is unsure, and a real face may go on reacting.", "rev-vdW-DF2": 0.0, "r²SCAN+rVV10": 0.0, "optB88-vdW": 0.0, "RPBE": 0.0}, {"member": "δ-Ni₂Si(100)", "note": "With shared crowding, 0 K. At 125 °C rev-vdW-DF2 favours solid C after Ni(EtCp)2, by 1.14 eV an atom; and C after SiCl4, by 1.38 eV an atom. The model keeps such atoms on top, for another dose to remove, so a real film may be less pure, or that solid. Any metal from the precursor by itself grows at this compound face's rates, though it would soon cover the face, so such growth may be false. At 600 to 650 °C in rev-vdW-DF2 the deposit rises in step with the precursor's dose, though the precursor alone deposits almost nothing. That run has only the shared steps, and may crowd the precursor's own O, N or Si differently, so either result may be false. The precursor's carbon has no sink in the model's main runs, so any that stays shuts the face, and limits the growth by assumption. A lack of deposition by the precursor alone, or a window's upper end, is therefore no sign that it's stable. In the other limit, if its carbon can also become graphite with no barrier, which may be too easy, the precursor alone first goes on depositing at 225 °C in rev-vdW-DF2. Only bare C atoms and chains become graphite, so any other fragments can jam the face, and delay that by over 100 K. In rev-vdW-DF2 at 350 °C a dose converts or removes nearly all of the main solid in the one layer within reach, so with a deeper reach it might go on.", "r²SCAN+rVV10": 25.0, "optB88-vdW": 50.0, "RPBE": 0.0}]}]}